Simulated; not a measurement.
{"material": "I4/mmm Ca₄P₂O(101) on Pmn2₁ Ag₃PSe₄(010)", "family": "junctions of semiconductors and insulators", "design": {"substrate": "Ag3PSe4", "film": "Ca4P2O", "fit": 1}, "method": "One abrupt interface between two stoichiometric slabs in vacuum, at 0 K, with the film strained to the substrate. Indices are on the axes of each space group's standard setting. Each crystal was relaxed beforehand in r²SCAN+rVV10 in VASP. The learned potential PET-MAD ranked its faces and endings, and with D3 chose the arrangement, and but for magnetic metals and some other magnets set the film's thinning and inner displacements and each slab's far face, which DFT holds as they are. r²SCAN+rVV10 in our DFT code (PAW, 480 eV, dipole correction) relaxed up to 6 Å on each side of the interface, and the same atoms of each slab alone, for up to three pairs of endings. The values are those of the pair with the highest work of separation less the cost of its two cuts, which is the potential's less what the bare slabs gain in DFT. Band edges are those of the unstrained bulk crystals in HSE06, plus any spin–orbit shift from r²SCAN in VASP, lined up by the atoms' potentials in each slab's middle, and followed to the interface along any field there.", "check_against_measurements": {"summary": "The valence offsets were compared with published measurements on 103 pairs, whatever face was measured, and the conduction offsets on 40, many of them derived from measured gaps. They were 0.91 and 0.93 eV off (root mean square). Half of the valence offsets were within 0.38 eV, but 19 missed by over 1 eV, and the worst by 3.9 eV. Sorted afterwards, those with a face that is said to be made neutral by a partly filled plane, or with a warning of a field, did no better than predicting no change, and those with a gap of over 6 eV were about 1.2 eV off. The work and the dipole are unchecked. About a fifth of the library was added after this comparison: most of its magnets, ordered alloys and semimetals, every crystal of over 24 atoms, and those with Pr, Nd or a noble gas.", "properties": {"valence offset": {"bar": "missed, with a mean error in a change of 0.92 eV, against a bar of 0.35 and 1.76 for predicting no change", "least_change_taken_as_resolved": "0.95 eV"}, "conduction offset": {"bar": "missed, with a mean error in a change of 0.70 eV, against a bar of 0.35 and 1.42 for predicting no change", "least_change_taken_as_resolved": "0.95 eV"}}}, "known_limit": "Our DFT code often warns that a k-mesh, which is shifted off Γ, lacks the crystal's symmetry. For 107 bulk crystals with that warning, the HSE06 gaps were within 0.1 eV of VASP's. Its effect on the slabs is untested.", "warnings": ["Nothing tests how far the two crystals would react in time, or whether this interface could be grown. Other faces, endings or oxygen contents can give very different values."], "caution": "Some of these results are doubtful; see the notes after them.", "substrate": {"formula": "Ag3PSe4", "space_group": "Pmn2_1", "lattice_lengths_A": [7.972, 7.166, 6.817], "face": "(010)", "cells_in_the_ending": 1, "outer_planes_before_relaxing": "Se₂, Ag₂ at 0.3 Å, PSe at 1.1 Å, Ag at 1.4 Å", "on_the_relaxed_bare_face": "each element's outermost atom lies at a depth of 0.0 Å for Se, 1.1 Å for Ag and 1.2 Å for P", "hse06_gap_eV": 1.33, "r2scan_rvv10_gap_without_spin_orbit_coupling_eV": 0.7, "spin_orbit_coupling_included": true, "bare_ionisation_energy_eV": 5.78, "bare_electron_affinity_eV": 4.45}, "film": {"formula": "Ca4P2O", "space_group": "I4/mmm", "lattice_lengths_A": [4.483, 4.483, 15.008], "face": "(101)", "cells_in_the_ending": 1, "outer_planes_before_relaxing": "Ca, P at 0.8 Å, Ca at 1.4 Å, P at 2.0 Å", "on_the_relaxed_bare_face": "each element's outermost atom lies at a depth of 0.0 Å for Ca, 0.5 Å for P and 2.8 Å for O", "note": "The lattice lengths are the unstrained crystal's, and the bare levels the strained film's.", "hse06_gap_eV": 2.04, "r2scan_rvv10_gap_without_spin_orbit_coupling_eV": 1.58, "spin_orbit_coupling_included": false, "bare_ionisation_energy_eV": 3.54, "bare_electron_affinity_eV": 1.51}, "fit": "3 cells of Ca₄P₂O(101) on 2 of Ag₃PSe₄(010), with [13-1] along [101], in 108.7 Å² and 233 atoms; the film is strained by +1.8% and +1.4% in the plane and −0.5% along its normal", "values": {"valence_offset_eV": 0.52, "conduction_offset_eV": 1.23, "work_of_separation_J_per_m2": 1.09, "shortest_distance_across_A": 2.32, "interface_dipole_eV": -1.71, "alignment": "staggered (type II), with the lower conduction edge in Ag₃PSe₄ and the higher valence edge in Ca₄P₂O"}, "standard_errors": {}, "definitions": {"valence_offset_eV": "The film's valence edge less the substrate's.", "conduction_offset_eV": "The film's conduction edge less the substrate's.", "work_of_separation_J_per_m2": "The energy to part the interface into two relaxed slabs, with the film still strained.", "shortest_distance_across_A": "The shortest distance between an atom of the substrate and one of the film.", "interface_dipole_eV": "How far joining raises the film's levels against the substrate's, from where a common vacuum level puts them."}, "search": ["the learned potential PET-MAD, with D3's dispersion, relaxed 32 placings of 2 pairs of endings, and has a work of separation of 1.13 J/m² for this one", "Ag₃PSe₄ ends, before relaxing and in one cell of its face, in Se₂, Ag₂ at 0.3 Å, PSe at 1.1 Å, Ag at 1.4 Å", "Ca₄P₂O ends, before relaxing and in one cell of its face, in Ca, P at 0.8 Å, Ca at 1.4 Å, P at 2.0 Å"], "other_endings": ["in the same DFT with Ca₄P₂O ending in CaO, Ca at 0.7 Å, P at 1.6 Å, Ca at 2.1 Å, which ranks 0.63 J/m² behind: valence offset +1.26 eV, conduction offset +1.97 eV, dipole −1.42 eV and work of separation 0.46 J/m², with a bare ionisation energy of 3.10 eV for Ca₄P₂O and O–Ag nearest across (its joined cell's furthest atom, of Ag, moved 0.83 Å; less sure, for a field in a slab and charge in r²SCAN's own bands)"], "bonding": "shortest distance across 2.32 Å (P–Se, the film's atom first); contacts within 1.17 times their covalent radii and 0.7 Å of both atoms' shortest: P–Se 0.9 per nm² at 2.32 Å, P–Ag 1.8 per nm² at 2.38–2.42 Å, Ca–Se 6.4 per nm² at 2.96–3.13 Å, Ca–P 1.8 per nm² at 2.99–3.31 Å, Ca–Ag 0.9 per nm² at 3.54 Å", "structure": {"cell_A": [[6.817, 7.972, 0.0], [-6.817, 7.972, 0.0], [0.0, 0.0, 64.0]], "symbols": "Se Se Ag Ag Se P Ag Se Se Ag P Se Ag Ag Se Se Se Se Ag Ag Se P Ag Se Se Ag P Se Ag Ag Se Se Se Se Ag Ag Se P Ag Se Se Ag P Se Ag Ag Se Se Se Se Ag Ag Se P Ag Se Se Ag P Se Ag Ag Se Se Se Se Ag Ag Se P Ag Se Se Ag P Se Ag Ag Se Se Se Se Ag Ag Se P Ag Se Se Ag P Se Ag Ag Se Se Se Se Ag Ag Se P Ag Se Se Ag P Se Ag Ag Se Se Se Se Ag Ag Se P Ag Se Se Ag P Se Ag Ag Se Se Ca O Ca P Ca P Ca Ca O Ca P Ca P Ca Ca O Ca P Ca P Ca Ca O Ca P Ca P Ca Ca O Ca P Ca P Ca Ca O Ca P Ca P Ca Ca O Ca P Ca P Ca Ca O Ca P Ca P Ca Ca O Ca P Ca P Ca Ca O Ca P Ca P Ca Ca O Ca P Ca P Ca Ca O Ca P Ca P Ca Ca O Ca P Ca P Ca Ca O Ca P Ca P Ca Ca O Ca P Ca P Ca", "substrate_atoms": 128, "positions_from_the_learned_potential_A": [[-2.99, 9.76, 7.73], [3.83, 6.2, 7.73], [-0.74, 10.09, 8.88], [-0.74, 13.81, 8.86], [-5.91, 7.96, 8.72], [-3.68, 7.98, 8.88], [-3.15, 11.96, 9.24], [0.8, 3.98, 9.76], [-2.76, 7.97, 10.93], [-0.02, 7.97, 11.21], [-0.2, 11.96, 11.75], [-2.43, 11.96, 11.77], [-3.81, 9.78, 12.5], [3.01, 6.17, 12.5], [0.47, 2.17, 12.83], [0.47, 5.8, 12.83], [-2.94, 9.79, 15.04], [3.88, 6.16, 15.04], [-0.4, 10.15, 15.36], [-0.4, 13.76, 15.36], [-5.84, 7.97, 16.11], [-3.62, 7.97, 16.16], [3.41, 3.99, 16.48], [0.72, 3.99, 16.86], [-2.69, 7.97, 18.17], [-0.0, 7.97, 18.55], [-0.21, 11.96, 18.87], [-2.43, 11.96, 18.92], [-3.81, 9.78, 19.67], [3.01, 6.17, 19.67], [0.47, 2.17, 19.99], [0.47, 5.8, 19.99], [-2.94, 9.79, 22.2], [3.88, 6.16, 22.2], [-0.4, 10.15, 22.53], [-0.4, 13.76, 22.53], [-5.84, 7.97, 23.28], [-3.62, 7.97, 23.32], [3.41, 3.99, 23.65], [0.72, 3.99, 24.02], [-2.69, 7.97, 25.34], [-0.0, 7.97, 25.71], [-0.21, 11.96, 26.04], [-2.43, 11.96, 26.08], [-3.81, 9.78, 26.83], [3.01, 6.17, 26.83], [0.47, 2.17, 27.16], [0.47, 5.8, 27.16], [-2.94, 9.79, 29.37], [3.88, 6.16, 29.37], [-0.4, 10.15, 29.7], [-0.4, 13.76, 29.7], [-5.83, 7.96, 30.46], [-3.6, 7.96, 30.47], [-3.19, 11.94, 30.92], [0.83, 3.96, 31.08], [-2.61, 8.18, 32.47], [0.04, 7.67, 33.0], [-0.07, 12.07, 33.36], [-2.34, 12.33, 33.4], [-3.91, 10.24, 33.29], [3.35, 7.41, 34.61], [0.44, 2.15, 34.23], [0.93, 5.59, 34.32], [3.83, 9.76, 7.73], [-2.99, 6.2, 7.73], [-0.74, 2.12, 8.88], [-0.74, 5.84, 8.86], [0.91, 7.96, 8.72], [3.14, 7.98, 8.88], [-3.15, 3.99, 9.24], [0.8, 11.96, 9.76], [4.06, 7.97, 10.93], [6.8, 7.97, 11.21], [-0.2, 3.99, 11.75], [-2.43, 3.98, 11.77], [3.01, 9.78, 12.5], [-3.81, 6.17, 12.5], [0.47, 10.14, 12.83], [0.47, 13.77, 12.83], [3.88, 9.79, 15.04], [-2.94, 6.16, 15.04], [-0.4, 2.18, 15.36], [-0.4, 5.79, 15.36], [0.98, 7.97, 16.11], [3.2, 7.97, 16.16], [3.41, 11.96, 16.48], [0.72, 11.96, 16.86], [4.13, 7.97, 18.17], [6.81, 7.97, 18.55], [-0.21, 3.99, 18.87], [-2.43, 3.99, 18.92], [3.01, 9.78, 19.67], [-3.81, 6.17, 19.67], [0.47, 10.14, 19.99], [0.47, 13.77, 19.99], [3.88, 9.79, 22.2], [-2.94, 6.16, 22.2], [-0.4, 2.18, 22.53], [-0.4, 5.79, 22.53], [0.98, 7.97, 23.28], [3.2, 7.97, 23.32], [3.41, 11.96, 23.65], [0.72, 11.96, 24.02], [4.13, 7.97, 25.34], [6.81, 7.97, 25.71], [-0.21, 3.99, 26.04], [-2.43, 3.99, 26.08], [3.01, 9.78, 26.83], [-3.81, 6.17, 26.83], [0.47, 10.14, 27.16], [0.47, 13.77, 27.16], [3.88, 9.79, 29.37], [-2.94, 6.16, 29.37], [-0.4, 2.18, 29.7], [-0.4, 5.79, 29.7], [0.98, 7.98, 30.54], [3.19, 7.96, 30.47], [3.34, 11.92, 30.9], [0.68, 11.96, 31.24], [4.36, 8.15, 32.42], [0.17, 15.68, 32.9], [-0.04, 4.01, 33.1], [-2.26, 4.42, 33.28], [3.13, 10.21, 33.48], [-2.43, 6.84, 34.76], [0.64, 9.98, 34.16], [-5.19, 7.0, 34.96], [-3.69, 11.45, 56.27], [0.85, 2.94, 56.18], [3.12, 8.94, 55.08], [3.12, 6.04, 54.62], [0.85, 4.26, 54.29], [-3.7, 9.99, 53.56], [0.85, 7.18, 52.71], [3.13, 4.63, 52.04], [0.85, 4.61, 52.04], [0.85, 2.15, 51.31], [3.12, 7.33, 50.51], [0.85, 5.33, 49.92], [-3.69, 11.29, 49.33], [0.85, 8.5, 48.53], [3.12, 5.98, 47.78], [0.85, 5.98, 47.78], [0.85, 3.46, 47.04], [3.12, 8.64, 46.23], [0.85, 6.63, 45.64], [3.13, 4.63, 45.06], [0.85, 9.81, 44.26], [3.12, 7.29, 43.51], [0.85, 7.29, 43.51], [0.85, 4.77, 42.76], [0.85, 1.97, 41.96], [0.85, 7.94, 41.37], [3.13, 5.92, 40.86], [-3.68, 11.05, 39.91], [3.12, 8.65, 39.24], [0.85, 8.62, 39.2], [0.87, 5.99, 38.71], [0.91, 3.2, 37.87], [0.77, 8.88, 36.87], [3.12, 7.0, 36.94], [3.11, 4.35, 36.1], [0.85, 11.45, 56.27], [-1.43, 10.91, 56.18], [-5.97, 8.94, 55.08], [0.85, 14.01, 54.62], [-1.42, 12.24, 54.29], [0.85, 9.99, 53.56], [5.4, 7.18, 52.71], [0.85, 12.6, 52.04], [-1.42, 12.58, 52.04], [-1.42, 10.13, 51.31], [-5.97, 7.33, 50.51], [-1.42, 13.3, 49.92], [0.85, 11.29, 49.33], [5.4, 8.5, 48.53], [0.85, 13.95, 47.78], [-1.42, 13.95, 47.78], [-1.42, 11.43, 47.04], [-5.97, 8.64, 46.23], [5.4, 6.63, 45.64], [0.85, 12.6, 45.06], [-1.42, 1.84, 44.26], [-5.97, 7.29, 43.51], [5.4, 7.29, 43.51], [-1.42, 12.74, 42.76], [-1.42, 9.94, 41.96], [5.4, 7.94, 41.37], [0.84, 13.88, 40.84], [0.83, 11.04, 39.86], [-5.95, 8.65, 39.31], [5.4, 8.61, 39.2], [-1.48, 13.89, 38.68], [-1.44, 11.16, 37.72], [5.41, 8.9, 36.9], [0.84, 14.88, 37.13], [0.97, 12.27, 36.09], [-1.42, 3.48, 56.27], [3.12, 10.91, 56.18], [-1.42, 8.94, 55.08], [-1.42, 6.04, 54.62], [3.12, 12.24, 54.29], [-1.42, 2.01, 53.56], [-3.69, 7.18, 52.71], [-1.42, 4.63, 52.04], [-3.69, 4.61, 52.04], [3.13, 10.13, 51.31], [-1.42, 7.33, 50.51], [-3.69, 5.33, 49.92], [-1.42, 3.32, 49.33], [-3.69, 8.5, 48.53], [-1.42, 5.98, 47.78], [-3.69, 5.98, 47.78], [3.13, 11.43, 47.04], [-1.42, 8.64, 46.23], [-3.69, 6.63, 45.64], [-1.42, 4.63, 45.06], [-3.69, 9.81, 44.26], [-1.42, 7.29, 43.51], [-3.69, 7.29, 43.51], [-3.69, 4.77, 42.76], [3.12, 9.94, 41.96], [-3.69, 7.94, 41.37], [-1.41, 5.9, 40.88], [-1.39, 3.07, 39.92], [-1.43, 8.63, 39.26], [-3.69, 8.66, 39.25], [-3.61, 5.91, 38.71], [3.22, 11.14, 37.68], [-3.72, 8.89, 36.94], [-1.47, 6.98, 37.0], [-1.21, 4.34, 36.2]], "relaxed_positions_A": [[-2.99, 9.76, 7.73], [3.83, 6.2, 7.73], [-0.74, 10.09, 8.88], [-0.74, 13.81, 8.86], [-5.91, 7.96, 8.72], [-3.68, 7.98, 8.88], [-3.15, 11.96, 9.24], [0.8, 3.98, 9.76], [-2.76, 7.97, 10.93], [-0.02, 7.97, 11.21], [-0.2, 11.96, 11.75], [-2.43, 11.96, 11.77], [-3.81, 9.78, 12.5], [3.01, 6.17, 12.5], [0.47, 2.17, 12.83], [0.47, 5.8, 12.83], [-2.94, 9.79, 15.04], [3.88, 6.16, 15.04], [-0.4, 10.15, 15.36], [-0.4, 13.76, 15.36], [-5.84, 7.97, 16.11], [-3.62, 7.97, 16.16], [3.41, 3.99, 16.48], [0.72, 3.99, 16.86], [-2.69, 7.97, 18.17], [-0.0, 7.97, 18.55], [-0.21, 11.96, 18.87], [-2.43, 11.96, 18.92], [-3.81, 9.78, 19.67], [3.01, 6.17, 19.67], [0.47, 2.17, 19.99], [0.47, 5.8, 19.99], [-2.94, 9.79, 22.2], [3.88, 6.16, 22.2], [-0.4, 10.15, 22.53], [-0.4, 13.76, 22.53], [-5.84, 7.97, 23.28], [-3.62, 7.97, 23.32], [3.41, 3.99, 23.65], [0.72, 3.99, 24.02], [-2.69, 7.97, 25.34], [-0.0, 7.97, 25.71], [-0.21, 11.96, 26.04], [-2.43, 11.96, 26.08], [-3.81, 9.78, 26.83], [3.01, 6.17, 26.83], [0.47, 2.17, 27.16], [0.47, 5.8, 27.16], [-2.94, 9.79, 29.37], [3.88, 6.16, 29.37], [-0.4, 10.15, 29.7], [-0.4, 13.76, 29.7], [-5.82, 7.98, 30.5], [-3.59, 7.97, 30.49], [-3.28, 11.94, 30.92], [0.81, 3.97, 31.06], [-2.53, 8.21, 32.44], [0.14, 7.61, 33.06], [-0.11, 12.03, 33.37], [-2.37, 12.25, 33.38], [-4.0, 10.18, 33.34], [3.27, 7.42, 34.59], [0.33, 2.02, 34.11], [1.0, 5.51, 34.31], [3.83, 9.76, 7.73], [-2.99, 6.2, 7.73], [-0.74, 2.12, 8.88], [-0.74, 5.84, 8.86], [0.91, 7.96, 8.72], [3.14, 7.98, 8.88], [-3.15, 3.99, 9.24], [0.8, 11.96, 9.76], [4.06, 7.97, 10.93], [6.8, 7.97, 11.21], [-0.2, 3.99, 11.75], [-2.43, 3.98, 11.77], [3.01, 9.78, 12.5], [-3.81, 6.17, 12.5], [0.47, 10.14, 12.83], [0.47, 13.77, 12.83], [3.88, 9.79, 15.04], [-2.94, 6.16, 15.04], [-0.4, 2.18, 15.36], [-0.4, 5.79, 15.36], [0.98, 7.97, 16.11], [3.2, 7.97, 16.16], [3.41, 11.96, 16.48], [0.72, 11.96, 16.86], [4.13, 7.97, 18.17], [6.81, 7.97, 18.55], [-0.21, 3.99, 18.87], [-2.43, 3.99, 18.92], [3.01, 9.78, 19.67], [-3.81, 6.17, 19.67], [0.47, 10.14, 19.99], [0.47, 13.77, 19.99], [3.88, 9.79, 22.2], [-2.94, 6.16, 22.2], [-0.4, 2.18, 22.53], [-0.4, 5.79, 22.53], [0.98, 7.97, 23.28], [3.2, 7.97, 23.32], [3.41, 11.96, 23.65], [0.72, 11.96, 24.02], [4.13, 7.97, 25.34], [6.81, 7.97, 25.71], [-0.21, 3.99, 26.04], [-2.43, 3.99, 26.08], [3.01, 9.78, 26.83], [-3.81, 6.17, 26.83], [0.47, 10.14, 27.16], [0.47, 13.77, 27.16], [3.88, 9.79, 29.37], [-2.94, 6.16, 29.37], [-0.4, 2.18, 29.7], [-0.4, 5.79, 29.7], [0.99, 7.98, 30.55], [3.21, 7.97, 30.48], [3.31, 11.93, 30.89], [0.65, 11.97, 31.24], [4.36, 8.14, 32.42], [0.14, 15.29, 32.89], [-0.07, 3.96, 33.11], [-2.26, 4.46, 33.26], [3.12, 10.26, 33.48], [-2.35, 6.95, 34.75], [0.64, 9.97, 34.15], [-5.15, 6.97, 34.95], [-3.68, 11.44, 56.29], [0.86, 2.93, 56.2], [3.14, 8.93, 55.1], [3.14, 6.03, 54.64], [0.87, 4.25, 54.3], [-3.68, 9.98, 53.58], [0.87, 7.17, 52.73], [3.14, 4.62, 52.05], [0.87, 4.6, 52.05], [0.87, 2.14, 51.33], [3.14, 7.32, 50.52], [0.87, 5.32, 49.94], [-3.68, 11.28, 49.35], [0.87, 8.49, 48.55], [3.14, 5.97, 47.8], [0.87, 5.97, 47.8], [0.87, 3.45, 47.05], [3.14, 8.63, 46.25], [0.87, 6.62, 45.66], [3.14, 4.62, 45.08], [0.87, 9.8, 44.27], [3.14, 7.28, 43.53], [0.87, 7.28, 43.53], [0.87, 4.76, 42.78], [0.87, 1.96, 41.98], [0.87, 7.93, 41.39], [3.14, 5.93, 40.84], [-3.68, 11.04, 39.95], [3.14, 8.66, 39.25], [0.86, 8.62, 39.21], [0.88, 5.97, 38.71], [0.94, 3.18, 37.82], [0.79, 8.9, 36.9], [3.13, 7.01, 36.92], [3.15, 4.33, 36.15], [0.87, 11.44, 56.29], [-1.41, 10.9, 56.2], [-5.95, 8.93, 55.1], [0.86, 14.0, 54.64], [-1.41, 12.23, 54.3], [0.86, 9.98, 53.58], [5.41, 7.17, 52.73], [0.87, 12.59, 52.05], [-1.41, 12.57, 52.05], [-1.4, 10.12, 51.33], [-5.95, 7.32, 50.52], [-1.41, 13.29, 49.94], [0.87, 11.28, 49.35], [5.41, 8.49, 48.55], [0.87, 13.94, 47.8], [-1.41, 13.94, 47.8], [-1.4, 11.42, 47.05], [-5.95, 8.63, 46.25], [5.41, 6.62, 45.66], [0.87, 12.59, 45.08], [-1.41, 1.83, 44.27], [-5.95, 7.28, 43.53], [5.41, 7.28, 43.53], [-1.4, 12.73, 42.78], [-1.41, 9.94, 41.98], [5.41, 7.93, 41.39], [0.86, 13.89, 40.82], [0.83, 11.04, 39.94], [-5.94, 8.66, 39.33], [5.42, 8.61, 39.2], [-1.47, 13.89, 38.7], [-1.41, 11.16, 37.71], [5.43, 8.92, 36.93], [0.87, 14.87, 37.13], [0.98, 12.27, 36.14], [-1.41, 3.47, 56.29], [3.13, 10.9, 56.2], [-1.41, 8.93, 55.1], [-1.41, 6.03, 54.64], [3.14, 12.23, 54.3], [-1.41, 2.0, 53.58], [-3.68, 7.17, 52.73], [-1.4, 4.62, 52.05], [-3.68, 4.6, 52.05], [3.14, 10.12, 51.33], [-1.41, 7.32, 50.52], [-3.68, 5.32, 49.94], [-1.4, 3.31, 49.35], [-3.68, 8.49, 48.55], [-1.41, 5.97, 47.8], [-3.68, 5.97, 47.8], [3.14, 11.42, 47.05], [-1.41, 8.63, 46.25], [-3.68, 6.62, 45.66], [-1.4, 4.62, 45.08], [-3.68, 9.8, 44.27], [-1.41, 7.28, 43.53], [-3.68, 7.28, 43.53], [-3.68, 4.76, 42.78], [3.14, 9.94, 41.98], [-3.68, 7.93, 41.39], [-1.4, 5.91, 40.87], [-1.37, 3.07, 39.95], [-1.42, 8.64, 39.28], [-3.68, 8.67, 39.26], [-3.6, 5.89, 38.73], [3.25, 11.13, 37.65], [-3.71, 8.9, 36.98], [-1.45, 6.98, 37.0], [-1.2, 4.32, 36.2]], "largest_force_eV_per_A": 0.045}, "notes_on_the_results": {"warnings": ["The joined cell has rearranged, moving an atom of Ag in Ag₃PSe₄ by 1.8 Å, and another search could end elsewhere.", "The crystals have begun to react or mix, and the values include that. These atoms have lost at least half of their shortest bonds to their own crystal, and are bonded to the other: 1 Se of Ag₃PSe₄ (from P to P)."]}, "run_times": ["structure search with the learned potential PET-MAD and D3 (233 atoms): 577 s on 16 vCPUs (AMD EPYC).", "r²SCAN+rVV10 potentials and edges of a bulk crystal in our DFT code, 2 runs (7 to 16 atoms): 5 to 12 s each on 16 vCPUs (AMD EPYC).", "HSE06 band edges of a bulk crystal in our DFT code, 2 runs (7 to 16 atoms): 6 to 16 s each on 16 vCPUs (AMD EPYC).", "r²SCAN+rVV10 relaxation of a slab in our DFT code, 5 runs (105 to 233 atoms): 54 to 2,941 s each on 16 vCPUs (AMD EPYC, Intel Xeon).", "r²SCAN+rVV10 single point of a slab in our DFT code, 5 runs (105 to 233 atoms): 43 to 760 s each on 16 vCPUs (AMD EPYC, Intel Xeon)."]}